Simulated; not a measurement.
{"series": "Selective deposition: MoCl₅ [molybdenum pentachloride] on a layer of each inhibitor on wurtzite CoO(0001) with 5.7 bridging OH per nm² (a model of cobalt's native oxide)", "what_changes": "the inhibitor", "about": "These values are gathered from the members' own records, and the series may have further members that aren't given here. A pair of members is compared in the methods that have both. The methods disagree on it if two put it in opposite orders, each by more than any stated margin, and it's otherwise too close to tell if one is within that margin. Signs are counted likewise. A percentage is null where the mean size is within the margin. Agreement between methods doesn't show that they're right.", "quantities": [{"quantity": "the whole precursor's adsorption energy on the full layer, in eV", "methods_and_checks": ["Plane-wave PAW DFT on slabs in the DFT code. Learned potentials proposed the structures, r²SCAN+rVV10 converged them, and any other method is a single point on those. Energies have no zero-point terms. Each member has the fastest of its searched reactions, by transition-state theory at 250 °C and 10 Pa, so the sort can change along the series. A product can fall back until its by-product leaves, or until a further step uses it up, which is assumed to take a second. An H atom that splits off an arriving molecule on a metal is assumed not to return. The layer is one packing in a small periodic cell, on an ideal slab, and a missing molecule repeats in every cell. A real layer has a range of gaps, and boundaries and dirt, and can spread aside to make room. A co-reactant can also change it, as by hydrolysing a silane's remaining ligands. So these numbers don't say whether a real film grows. No barrier in a layer has been checked against a measurement. Forty cases on layers were searched again, from another seed and with twice the effort. In r²SCAN+rVV10, 76 bound states moved by 0.06 eV on average (5% of the binding), and three were lower by 0.2 to 0.9 eV. 126 reactions' tops moved by 0.15 eV (13% of their mean distance from the gas's level): 12 were lower by 0.2 to 1.3 eV, and 14 higher by 0.2 to 1.0. So the fastest rate at 250 °C moved over a hundredfold on 17 of 75 faces. Both searches share their potentials and their rules for sites, and can miss the same path. These are calculated steps on ideal slabs, and no forecast of whether or where a film grows, even where the methods agree. A rule that we built on such steps called 22 of 50 published cases of selective deposition rightly (44%), where always saying “no selectivity” gets 25. On the cobalt oxide, rev-vdW-DF2 and optB88-vdW nearly close the slab's gap (to 0.1 and 0.2 eV, against 0.9 in r²SCAN+rVV10 and 2.6 in HSE06-D3(BJ)), so their values there deserve less trust. For two layers' loss by heat they put the products 0.4 to 1.1 eV (18 to 36%) below r²SCAN+rVV10's, where HSE06-D3(BJ) put them 0.3 eV above."], "members": [{"member": "AcOH [acetic acid]", "note": "It's held by a transfer of charge, with no bond, and so this depends on its coverage.", "r²SCAN+rVV10": -0.95, "rev-vdW-DF2": -0.93, "optB88-vdW": -1.11, "HSE06-D3(BJ)": -0.47}, {"member": "BuPO₃H₂ [butylphosphonic acid]", "r²SCAN+rVV10": -1.95, "rev-vdW-DF2": -1.64, "optB88-vdW": -2.0, "HSE06-D3(BJ)": -1.4}, {"member": "BuSH [butanethiol]", "r²SCAN+rVV10": -0.74, "rev-vdW-DF2": -0.72, "optB88-vdW": -0.9, "HSE06-D3(BJ)": -0.32}, {"member": "EtOH [ethanol]", "note": "It's held by a transfer of charge, with no bond, and so this depends on its coverage.", "r²SCAN+rVV10": -1.38, "rev-vdW-DF2": -1.17, "optB88-vdW": -1.37, "HSE06-D3(BJ)": -0.76}, {"member": "SiMe₂(NMe₂)₂ [bis(dimethylamino)dimethylsilane]", "note": "It's held by a transfer of charge, with no bond, and so this depends on its coverage.", "r²SCAN+rVV10": -1.44, "rev-vdW-DF2": -1.25, "optB88-vdW": -1.42, "HSE06-D3(BJ)": -0.77}, {"member": "SiMe₃(NMe₂) [(dimethylamino)trimethylsilane]", "note": "It's held by a transfer of charge, with no bond, and so this depends on its coverage.", "r²SCAN+rVV10": -1.14, "rev-vdW-DF2": -1.0, "optB88-vdW": -1.16, "HSE06-D3(BJ)": -0.63}, {"member": "aniline", "note": "It binds more strongly beyond a barrier to its entry. It's held by a transfer of charge, with no bond, and so this depends on its coverage.", "r²SCAN+rVV10": -1.87, "rev-vdW-DF2": -1.54, "optB88-vdW": -1.82, "HSE06-D3(BJ)": -1.93}, {"member": "hexyne [3-hexyne]", "note": "It's held by a transfer of charge, with no bond, and so this depends on its coverage.", "r²SCAN+rVV10": -1.14, "rev-vdW-DF2": -1.04, "optB88-vdW": -1.25, "HSE06-D3(BJ)": -0.6}]}, {"quantity": "the energy of the fastest reaction's top on the full layer, from the reactants, in eV"}, {"quantity": "the whole precursor's adsorption energy on the layer with one molecule missing, in eV", "methods_and_checks": ["Plane-wave PAW DFT on slabs in the DFT code. Learned potentials proposed the structures, r²SCAN+rVV10 converged them, and any other method is a single point on those. Energies have no zero-point terms. Each member has the fastest of its searched reactions, by transition-state theory at 250 °C and 10 Pa, so the sort can change along the series. A product can fall back until its by-product leaves, or until a further step uses it up, which is assumed to take a second. An H atom that splits off an arriving molecule on a metal is assumed not to return. The layer is one packing in a small periodic cell, on an ideal slab, and a missing molecule repeats in every cell. A real layer has a range of gaps, and boundaries and dirt, and can spread aside to make room. A co-reactant can also change it, as by hydrolysing a silane's remaining ligands. So these numbers don't say whether a real film grows. No barrier in a layer has been checked against a measurement. Forty cases on layers were searched again, from another seed and with twice the effort. In r²SCAN+rVV10, 76 bound states moved by 0.06 eV on average (5% of the binding), and three were lower by 0.2 to 0.9 eV. 126 reactions' tops moved by 0.15 eV (13% of their mean distance from the gas's level): 12 were lower by 0.2 to 1.3 eV, and 14 higher by 0.2 to 1.0. So the fastest rate at 250 °C moved over a hundredfold on 17 of 75 faces. Both searches share their potentials and their rules for sites, and can miss the same path. These are calculated steps on ideal slabs, and no forecast of whether or where a film grows, even where the methods agree. A rule that we built on such steps called 22 of 50 published cases of selective deposition rightly (44%), where always saying “no selectivity” gets 25. On the cobalt oxide, rev-vdW-DF2 and optB88-vdW nearly close the slab's gap (to 0.1 and 0.2 eV, against 0.9 in r²SCAN+rVV10 and 2.6 in HSE06-D3(BJ)), so their values there deserve less trust. For two layers' loss by heat they put the products 0.4 to 1.1 eV (18 to 36%) below r²SCAN+rVV10's, where HSE06-D3(BJ) put them 0.3 eV above."], "members": [{"member": "AcOH [acetic acid]", "note": "It binds more strongly beyond a barrier to its entry.", "r²SCAN+rVV10": -1.49, "rev-vdW-DF2": -1.23, "optB88-vdW": -1.51, "HSE06-D3(BJ)": -0.78}, {"member": "BuPO₃H₂ [butylphosphonic acid]", "r²SCAN+rVV10": -2.45, "rev-vdW-DF2": -1.65, "optB88-vdW": -2.03, "HSE06-D3(BJ)": -1.82}, {"member": "BuSH [butanethiol]", "note": "It binds more strongly beyond a barrier to its entry. It's held by a transfer of charge, with no bond, and so this depends on its coverage. ", "r²SCAN+rVV10": -1.08, "rev-vdW-DF2": -0.96, "optB88-vdW": -1.22, "HSE06-D3(BJ)": -0.47}, {"member": "EtOH [ethanol]", "note": "It binds more strongly beyond a barrier to its entry. It's held by a transfer of charge, with no bond, and so this depends on its coverage.", "r²SCAN+rVV10": -1.59, "rev-vdW-DF2": -1.08, "optB88-vdW": -1.34, "HSE06-D3(BJ)": -1.2}, {"member": "SiMe₂(NMe₂)₂ [bis(dimethylamino)dimethylsilane]", "r²SCAN+rVV10": -4.15, "rev-vdW-DF2": -3.87, "optB88-vdW": -4.12, "HSE06-D3(BJ)": -4.33}, {"member": "SiMe₃(NMe₂) [(dimethylamino)trimethylsilane]", "r²SCAN+rVV10": -4.04, "rev-vdW-DF2": -3.29, "optB88-vdW": -3.57, "HSE06-D3(BJ)": -3.32}, {"member": "aniline", "r²SCAN+rVV10": -2.42, "rev-vdW-DF2": -2.09, "optB88-vdW": -2.41, "HSE06-D3(BJ)": -2.15}, {"member": "hexyne [3-hexyne]", "r²SCAN+rVV10": -3.13, "rev-vdW-DF2": -2.51, "optB88-vdW": -2.81, "HSE06-D3(BJ)": -2.5}]}, {"quantity": "the energy of the fastest reaction's top on the layer with one molecule missing, from the reactants, in eV"}]}